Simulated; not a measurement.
{"series": "Reactions at a model of a silanol on nitride (silicon nitride, as Si(OH)(NH2)3), at its H–OSi(NH2)3: addition", "what_changes": "the molecule", "about": "These values are gathered from the members' own records, and the series may have further members that aren't given here. A pair of members is compared in the methods that have both. The methods disagree on it if two put it in opposite orders, each by more than any stated margin, and it's otherwise too close to tell if one is within that margin. Signs are counted likewise. A percentage is null where the mean size is within the margin. Agreement between methods doesn't show that they're right.", "quantities": [{"quantity": "the reaction's enthalpy at 298 K, in kJ/mol", "methods_and_checks": ["Single points in def2-TZVPD in PySCF, on ωB97X-D3(BJ) structures (or in a few cases ωB97X-V's) that the learned potential OrbMol-v2 proposed, with harmonic thermal terms. Each is one reaction of free molecules in the gas, which was listed by rule, and the pair may react faster in another way. Against measurements on small molecules, ωB97M-V missed three of our five marks. Its reaction enthalpies are off by 7 kJ/mol on average (8%) in 27 cases with no transition metal, which passed, and by 20 (24%) in 14 with one, which missed. Its 16 rates of abstraction are off threefold on average, which passed. Its 12 other rates are off twentyfold, and their changes between like cases by 106%, which missed. The worst are its only two of transition metals: Ti(NMe2)4 with NH3 is ten million times too slow, for no known reason, and Fe(CO)4 with H2, which changes spin, 20,000 times too fast. Its 20 activation energies are off by 7 kJ/mol (42%), which missed. In that order CCSD(T), which lacks that Ti case, is off by 6%, 16%, elevenfold, eightfold and 21%. Four more cases have no calculated rate. Nearly all the rates are of silanes and germanes, and none is of Mo, W, Ru, Rh or Ir, nor of an exchange between centres, a silylation, an addition to an oxo or a transfer of O. The second reactant is a small molecule that stands for one site of a surface, and its other groups only cap the bonds that would go on into the solid. It's free in the gas, so it lacks the solid's stiffness, crowding and neighbouring sites, and a cap that bends round and binds can set a value or a trend. Each molecule is taken as a monomer, though some dimerise, as many of Al's do. No site's model was checked against a measurement on a surface. So a small difference between two sites may be chance."], "members": [{"member": "MoO2Br2 + Si(OH)(NH2)3 → MoO(OSi(NH2)3)(OH)Br2", "note": "In the product the new group has bent back and binds the metal again (Mo–N 2.50 Å, order 0.30), which lowers its enthalpy and entropy. A surface may not allow that, unless it's by a neighbouring group of the site itself. Its own record has other doubts.", "ωB97M-V": -52.6, "PW6B95-D3(BJ)": -54.4, "PBE0-D3(BJ)": -53.1, "r²SCAN-D4": -55.7}, {"member": "RuO4 + Si(OH)(NH2)3 → RuO3(OSi(NH2)3)(OH)", "note": "Its own record has doubts.", "ωB97M-V": 94.1, "PW6B95-D3(BJ)": 88.1, "PBE0-D3(BJ)": 86.0, "r²SCAN-D4": 71.0}], "agreement": {"margin": 4.0, "all methods": {"on_each_member's_sign": {"agree": 2, "disagree": 0}, "on_each_pair's_order": {"agree": 1, "disagree": 0}}, "PW6B95-D3(BJ) against ωB97M-V": {"on_each_member's_sign": {"agree": 2, "disagree": 0}, "on_each_pair's_order": {"agree": 1, "disagree": 0}, "mean_difference": -3.9, "mean_absolute_difference_as_percent_of_the_mean_size": 5.3, "mean_absolute_difference_in_changes_between_members_as_percent_of_their_mean_size": 2.9}, "PBE0-D3(BJ) against ωB97M-V": {"on_each_member's_sign": {"agree": 2, "disagree": 0}, "on_each_pair's_order": {"agree": 1, "disagree": 0}, "mean_difference": -4.3, "mean_absolute_difference_as_percent_of_the_mean_size": 5.9, "mean_absolute_difference_in_changes_between_members_as_percent_of_their_mean_size": 5.2}, "r²SCAN-D4 against ωB97M-V": {"on_each_member's_sign": {"agree": 2, "disagree": 0}, "on_each_pair's_order": {"agree": 1, "disagree": 0}, "mean_difference": -13.1, "mean_absolute_difference_as_percent_of_the_mean_size": 17.9, "mean_absolute_difference_in_changes_between_members_as_percent_of_their_mean_size": 13.6}}}, {"quantity": "the enthalpy of the fastest path's highest saddle over the free reactants at 298 K, in kJ/mol", "methods_and_checks": ["Single points in def2-TZVPD in PySCF, on ωB97X-D3(BJ) structures (or in a few cases ωB97X-V's) that the learned potential OrbMol-v2 proposed, with harmonic thermal terms. Each is one reaction of free molecules in the gas, which was listed by rule, and the pair may react faster in another way. Against measurements on small molecules, ωB97M-V missed three of our five marks. Its reaction enthalpies are off by 7 kJ/mol on average (8%) in 27 cases with no transition metal, which passed, and by 20 (24%) in 14 with one, which missed. Its 16 rates of abstraction are off threefold on average, which passed. Its 12 other rates are off twentyfold, and their changes between like cases by 106%, which missed. The worst are its only two of transition metals: Ti(NMe2)4 with NH3 is ten million times too slow, for no known reason, and Fe(CO)4 with H2, which changes spin, 20,000 times too fast. Its 20 activation energies are off by 7 kJ/mol (42%), which missed. In that order CCSD(T), which lacks that Ti case, is off by 6%, 16%, elevenfold, eightfold and 21%. Four more cases have no calculated rate. Nearly all the rates are of silanes and germanes, and none is of Mo, W, Ru, Rh or Ir, nor of an exchange between centres, a silylation, an addition to an oxo or a transfer of O. The second reactant is a small molecule that stands for one site of a surface, and its other groups only cap the bonds that would go on into the solid. It's free in the gas, so it lacks the solid's stiffness, crowding and neighbouring sites, and a cap that bends round and binds can set a value or a trend. Each molecule is taken as a monomer, though some dimerise, as many of Al's do. No site's model was checked against a measurement on a surface. So a small difference between two sites may be chance."], "members": [{"member": "MoO2Br2 + Si(OH)(NH2)3 → MoO(OSi(NH2)3)(OH)Br2", "note": "The highest saddle is also held by another of the model's groups (Mo–N 2.20 Å, order 0.62). Unless that is a neighbouring group of the site itself, a surface may not offer it, so the saddle may lie too low. Its own record has other doubts.", "ωB97M-V": 8.8, "PW6B95-D3(BJ)": 9.9, "PBE0-D3(BJ)": 7.6, "r²SCAN-D4": 3.8}, {"member": "RuO4 + Si(OH)(NH2)3 → RuO3(OSi(NH2)3)(OH)", "note": "Its own record has doubts.", "ωB97M-V": 116.5, "PW6B95-D3(BJ)": 111.5, "PBE0-D3(BJ)": 107.1, "r²SCAN-D4": 90.5}], "agreement": {"margin": 4.0, "all methods": {"on_each_member's_sign": {"agree": 1, "disagree": 0, "too_close_to_tell": 1}, "on_each_pair's_order": {"agree": 1, "disagree": 0}}, "PW6B95-D3(BJ) against ωB97M-V": {"on_each_member's_sign": {"agree": 2, "disagree": 0}, "on_each_pair's_order": {"agree": 1, "disagree": 0}, "mean_difference": -1.95, "mean_absolute_difference_as_percent_of_the_mean_size": 4.9, "mean_absolute_difference_in_changes_between_members_as_percent_of_their_mean_size": 5.7}, "PBE0-D3(BJ) against ωB97M-V": {"on_each_member's_sign": {"agree": 2, "disagree": 0}, "on_each_pair's_order": {"agree": 1, "disagree": 0}, "mean_difference": -5.3, "mean_absolute_difference_as_percent_of_the_mean_size": 8.5, "mean_absolute_difference_in_changes_between_members_as_percent_of_their_mean_size": 7.6}, "r²SCAN-D4 against ωB97M-V": {"on_each_member's_sign": {"agree": 1, "disagree": 0, "too_close_to_tell": 1}, "on_each_pair's_order": {"agree": 1, "disagree": 0}, "mean_difference": -15.5, "mean_absolute_difference_as_percent_of_the_mean_size": 24.7, "mean_absolute_difference_in_changes_between_members_as_percent_of_their_mean_size": 19.5}}}]}